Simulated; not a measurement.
{"series": "Adsorption of CH4 on fluorinated crystalline oxides", "what_changes": "the oxide", "about": "These values are gathered from the members' own records, and the series may have further members that aren't given here. A pair of members is compared in the methods that have both. The methods disagree on it if two put it in opposite orders, each by more than any stated margin, and it's otherwise too close to tell if one is within that margin. Signs are counted likewise. A percentage is null where the mean size is within the margin. Agreement between methods doesn't show that they're right.", "quantities": [{"quantity": "adsorption energy, in eV", "methods_and_checks": ["Plane-wave PAW DFT, with one adsorbate in a periodic slab's cell. A learned potential proposed the poses, r²SCAN+rVV10 relaxed the best, and the other functionals took its lowest structure, which they relaxed again on metals and left as it was elsewhere, so another form may be lower in them. Each value is for the lowest structure found in which the adsorbate stays whole, counted from the clean slab and the free adsorbate, and is negative for binding. A member that reacted in every start, or in effect in its lowest structure, is missing. Reactions weren't searched for and no barrier was calculated, so a member with no remark on a lower product may be only metastable too. Members can also differ in their cell, as each one's coverage shows, and unlike surfaces in their slab's thickness and in how fully they're ended."], "members": [{"member": "fluorinated MgO(111), with 13.1 bridging F per nm²", "note": "1.1 per nm²; no bond to the surface; its class is unchecked against measurements", "r²SCAN+rVV10": -0.1, "rev-vdW-DF2": -0.09, "RPBE-D3": -0.14, "HSE06-D3": -0.15, "ωB97M-V": -0.11}, {"member": "fluorinated α-Al₂O₃(0001), with 15.3 bridging F per nm²", "note": "0.7 per nm²; no bond to the surface; its class is unchecked against measurements", "r²SCAN+rVV10": -0.11, "rev-vdW-DF2": -0.1, "RPBE-D3": -0.13, "HSE06-D3": -0.14, "ωB97M-V": -0.12}, {"member": "α-cristobalite SiO₂(101) with 4.9 F per nm²", "note": "0.6 per nm²; no bond to the surface; its class is unchecked against measurements", "r²SCAN+rVV10": -0.16, "rev-vdW-DF2": -0.13, "RPBE-D3": -0.16, "HSE06-D3": -0.16, "ωB97M-V": -0.16}, {"member": "fluorinated anatase TiO₂(101), with 5.2 terminal F and 5.2 bridging F per nm²", "note": "0.9 per nm²; no bond to the surface; its class is unchecked against measurements", "r²SCAN+rVV10": -0.13, "rev-vdW-DF2": -0.1, "RPBE-D3": -0.14, "HSE06-D3": -0.16, "ωB97M-V": -0.13}, {"member": "fluorinated wurtzite ZnO(10-10), with 11.9 F per nm²", "note": "0.7 per nm²; no bond to the surface; counted from a metastable form of the clean slab; its class is unchecked against measurements", "r²SCAN+rVV10": -0.22, "rev-vdW-DF2": -0.14, "RPBE-D3": -0.19, "HSE06-D3": -0.19, "ωB97M-V": -0.2}, {"member": "fluorinated β-Ga₂O₃(010), with 2.9 terminal F and 8.7 bridging F per nm²", "note": "0.7 per nm²; no bond to the surface; counted from a metastable form of the clean slab; its class is unchecked against measurements", "r²SCAN+rVV10": -0.28, "rev-vdW-DF2": -0.19, "RPBE-D3": -0.17, "HSE06-D3": -0.22, "ωB97M-V": -0.27}, {"member": "fluorinated rutile GeO₂(110), with 5.6 terminal F and 5.6 bridging F per nm²", "note": "0.9 per nm²; no bond to the surface; its class is unchecked against measurements", "r²SCAN+rVV10": -0.15, "rev-vdW-DF2": -0.13, "RPBE-D3": -0.15, "HSE06-D3": -0.16, "ωB97M-V": -0.16}, {"member": "fluorinated bixbyite Y₂O₃(111), with 3.1 bridging F per nm²", "note": "0.5 per nm²; no bond to the surface; its class is unchecked against measurements", "r²SCAN+rVV10": -0.31, "rev-vdW-DF2": -0.25, "RPBE-D3": -0.34, "HSE06-D3": -0.34, "ωB97M-V": -0.32}, {"member": "fluorinated monoclinic ZrO₂(-111), with 18.0 F per nm²", "note": "0.8 per nm²; no bond to the surface; counted from a metastable form of the clean slab; its class is unchecked against measurements", "r²SCAN+rVV10": -0.19, "rev-vdW-DF2": -0.14, "RPBE-D3": -0.17, "HSE06-D3": -0.2, "ωB97M-V": -0.2}, {"member": "fluorinated bixbyite In₂O₃(111), with 3.4 bridging F per nm²", "note": "0.6 per nm²; no bond to the surface; its class is unchecked against measurements", "r²SCAN+rVV10": -0.31, "rev-vdW-DF2": -0.23, "RPBE-D3": -0.26, "HSE06-D3": -0.3, "ωB97M-V": -0.31}, {"member": "fluorinated rutile SnO₂(110), with 4.7 terminal F and 4.7 bridging F per nm²", "note": "0.8 per nm²; no bond to the surface; its class is unchecked against measurements", "r²SCAN+rVV10": -0.17, "rev-vdW-DF2": -0.13, "RPBE-D3": -0.14, "HSE06-D3": -0.17, "ωB97M-V": -0.17}, {"member": "fluorinated hexagonal La₂O₃(0001), with 15.0 F per nm²", "note": "0.8 per nm²; C bonded to the surface's La at 3.19 Å; counted from a metastable form of the clean slab; its class is unchecked against measurements", "r²SCAN+rVV10": -0.23, "rev-vdW-DF2": -0.16, "RPBE-D3": -0.16, "HSE06-D3": -0.22, "ωB97M-V": -0.22}, {"member": "fluorinated monoclinic HfO₂(-111), with 18.3 F per nm²", "note": "0.8 per nm²; no bond to the surface; counted from a metastable form of the clean slab; its class is unchecked against measurements", "r²SCAN+rVV10": -0.19, "rev-vdW-DF2": -0.13, "RPBE-D3": -0.17, "HSE06-D3": -0.2, "ωB97M-V": -0.2}], "agreement": {"margin": 0.05, "all methods": {"on_each_member's_sign": {"agree": 13, "disagree": 0}, "on_each_pair's_order": {"agree": 20, "disagree": 0, "too_close_to_tell": 58}}, "rev-vdW-DF2 against r²SCAN+rVV10": {"on_each_member's_sign": {"agree": 13, "disagree": 0}, "on_each_pair's_order": {"agree": 30, "disagree": 0, "too_close_to_tell": 48}, "mean_difference": 0.0485, "mean_absolute_difference_as_percent_of_the_mean_size": 24.7, "mean_absolute_difference_in_changes_between_members_as_percent_of_their_mean_size": 39.2}, "RPBE-D3 against r²SCAN+rVV10": {"on_each_member's_sign": {"agree": 13, "disagree": 0}, "on_each_pair's_order": {"agree": 21, "disagree": 0, "too_close_to_tell": 57}, "mean_difference": 0.0177, "mean_absolute_difference_as_percent_of_the_mean_size": 16.9, "mean_absolute_difference_in_changes_between_members_as_percent_of_their_mean_size": 58.0}, "HSE06-D3 against r²SCAN+rVV10": {"on_each_member's_sign": {"agree": 13, "disagree": 0}, "on_each_pair's_order": {"agree": 32, "disagree": 0, "too_close_to_tell": 46}, "mean_difference": -0.00462, "mean_absolute_difference_as_percent_of_the_mean_size": 11.0, "mean_absolute_difference_in_changes_between_members_as_percent_of_their_mean_size": 39.2}, "ωB97M-V against r²SCAN+rVV10": {"on_each_member's_sign": {"agree": 13, "disagree": 0}, "on_each_pair's_order": {"agree": 44, "disagree": 0, "too_close_to_tell": 34}, "mean_difference": -0.00154, "mean_absolute_difference_as_percent_of_the_mean_size": 3.9, "mean_absolute_difference_in_changes_between_members_as_percent_of_their_mean_size": 13.0}}}]}